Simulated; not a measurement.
{"series": "added HX (4.8 per nm², or 3/2 for each (1×1) cell of the unreconstructed face), on bare Cu₂O(111)", "what_changes": "the halogen X", "about": "These values are gathered from the members' own records, and the series may have further members that aren't given here. A pair of members is compared in the methods that have both. The methods disagree on it if two put it in opposite orders, each by more than any stated margin, and it's otherwise too close to tell if one is within that margin. Signs are counted likewise. A percentage is null where the mean size is within the margin. Agreement between methods doesn't show that they're right.", "quantities": [{"quantity": "the mean energy of HX(g) → HX(surface, split or whole), in eV", "methods_and_checks": ["r²SCAN+rVV10, on the lowest structures that a search on learned potentials and DFT's relaxations found. A mean or a change counts from the starting surface. RPBE, rev-vdW-DF2 and HSE06 are single points on the r²SCAN+rVV10 structures and lattice, and of those only rev-vdW-DF2 has dispersion. The cell keeps the untreated lattice, so a modified layer can be strained. Energies have no zero-point, thermal or spin–orbit terms, and none is a barrier. These values haven't been checked against measurements."], "members": [{"member": "F", "note": "Back bonds broken in the cell: 6. Added atoms that lie beneath a neighbour, other than H on N, O or a halogen: 0. Atoms other than H, N, O, S and halogens that lie over 1.2 Å from the starting places that they best match: 2 Cu (up to 1.5 Å). Still whole: 2 of the 6 HF. New bonds among the surface's own atoms: 11 Cu–Cu.", "r²SCAN+rVV10": -1.08, "RPBE": -0.67, "rev-vdW-DF2": -0.95, "HSE06": -1.06}, {"member": "Cl", "note": "Back bonds broken in the cell: 11. Added atoms that lie beneath a neighbour, other than H on N, O or a halogen: 0. Atoms other than H, N, O, S and halogens that lie over 1.2 Å from the starting places that they best match: 4 Cu (up to 1.6 Å). Still whole: 0 of the 6 HCl. New bonds among the surface's own atoms: 16 Cu–Cu. Formed, and still on the surface: 2 H₂O.", "r²SCAN+rVV10": -1.82, "RPBE": -1.24, "rev-vdW-DF2": -1.64, "HSE06": -1.62}, {"member": "Br", "note": "Back bonds broken in the cell: 12. Added atoms that lie beneath a neighbour, other than H on N, O or a halogen: 0. Atoms other than H, N, O, S and halogens that lie over 1.2 Å from the starting places that they best match: 4 Cu (up to 1.6 Å). Still whole: 0 of the 6 HBr. New bonds among the surface's own atoms: 19 Cu–Cu. Formed, and still on the surface: 2 H₂O.", "r²SCAN+rVV10": -2.01, "RPBE": -1.36, "rev-vdW-DF2": -1.82, "HSE06": -1.77}], "agreement": {"margin": 0.03, "all methods": {"on_each_member's_sign": {"agree": 3, "disagree": 0}, "on_each_pair's_order": {"agree": 3, "disagree": 0}}, "RPBE against r²SCAN+rVV10": {"on_each_member's_sign": {"agree": 3, "disagree": 0}, "on_each_pair's_order": {"agree": 3, "disagree": 0}, "mean_difference": 0.547, "mean_absolute_difference_as_percent_of_the_mean_size": 33.4, "mean_absolute_difference_in_changes_between_members_as_percent_of_their_mean_size": 25.8}, "rev-vdW-DF2 against r²SCAN+rVV10": {"on_each_member's_sign": {"agree": 3, "disagree": 0}, "on_each_pair's_order": {"agree": 3, "disagree": 0}, "mean_difference": 0.167, "mean_absolute_difference_as_percent_of_the_mean_size": 10.2, "mean_absolute_difference_in_changes_between_members_as_percent_of_their_mean_size": 6.5}, "HSE06 against r²SCAN+rVV10": {"on_each_member's_sign": {"agree": 3, "disagree": 0}, "on_each_pair's_order": {"agree": 3, "disagree": 0}, "mean_difference": 0.153, "mean_absolute_difference_as_percent_of_the_mean_size": 9.4, "mean_absolute_difference_in_changes_between_members_as_percent_of_their_mean_size": 23.7}}}, {"quantity": "the rise of the vacuum level over the slab's inside, in eV", "methods_and_checks": ["r²SCAN+rVV10, on the lowest structures that a search on learned potentials and DFT's relaxations found. A mean or a change counts from the starting surface. RPBE, rev-vdW-DF2 and HSE06 are single points on the r²SCAN+rVV10 structures and lattice, and of those only rev-vdW-DF2 has dispersion. The cell keeps the untreated lattice, so a modified layer can be strained. Energies have no zero-point, thermal or spin–orbit terms, and none is a barrier. These values haven't been checked against measurements. A rebuilt layer's shift of levels depends on the structure that its search ended in, which all the methods share. In 76 such layers a second search moved it by a mean 22% (0.24 eV) in r²SCAN+rVV10, and by up to 2 eV, with a change of sign. It moved 78 plain overlayers' shifts by a mean 4%, and seven of those by 0.05 to 0.5 eV."], "members": [{"member": "F", "r²SCAN+rVV10": 0.63, "RPBE": 0.65, "rev-vdW-DF2": 0.61, "HSE06": 0.82}, {"member": "Cl", "r²SCAN+rVV10": 0.85, "RPBE": 0.88, "rev-vdW-DF2": 0.76, "HSE06": 1.1}, {"member": "Br", "r²SCAN+rVV10": 0.71, "RPBE": 0.73, "rev-vdW-DF2": 0.6, "HSE06": 0.95}], "agreement": {"margin": 0.03, "all methods": {"on_each_member's_sign": {"agree": 3, "disagree": 0}, "on_each_pair's_order": {"agree": 2, "disagree": 0, "too_close_to_tell": 1}}, "RPBE against r²SCAN+rVV10": {"on_each_member's_sign": {"agree": 3, "disagree": 0}, "on_each_pair's_order": {"agree": 3, "disagree": 0}, "mean_difference": 0.0233, "mean_absolute_difference_as_percent_of_the_mean_size": 3.2, "mean_absolute_difference_in_changes_between_members_as_percent_of_their_mean_size": 4.5}, "rev-vdW-DF2 against r²SCAN+rVV10": {"on_each_member's_sign": {"agree": 3, "disagree": 0}, "on_each_pair's_order": {"agree": 2, "disagree": 0, "too_close_to_tell": 1}, "mean_difference": -0.0733, "mean_absolute_difference_as_percent_of_the_mean_size": 10.0, "mean_absolute_difference_in_changes_between_members_as_percent_of_their_mean_size": 40.9}, "HSE06 against r²SCAN+rVV10": {"on_each_member's_sign": {"agree": 3, "disagree": 0}, "on_each_pair's_order": {"agree": 3, "disagree": 0}, "mean_difference": 0.227, "mean_absolute_difference_as_percent_of_the_mean_size": 31.1, "mean_absolute_difference_in_changes_between_members_as_percent_of_their_mean_size": 27.3}}}, {"quantity": "the energy to take off CuX(g), in eV", "methods_and_checks": ["r²SCAN+rVV10. Each value is one local removal from the lowest structure that a search found, with ligands from within 5 Å. What stays behind was only relaxed, so a value is an upper bound, and can jump by several eV between members with the atom that was within reach and how well its hole heals. All the methods share those structures, so their agreement doesn't make such a jump a trend in etching. None has been checked against a measurement. RPBE, rev-vdW-DF2 and HSE06 are single points on the r²SCAN+rVV10 structures and lattice, and of those only rev-vdW-DF2 has dispersion. The cell keeps the untreated lattice, so a modified layer can be strained. Energies have no zero-point, thermal or spin–orbit terms, and none is a barrier."], "members": [{"member": "F", "note": "Bonds cut: 1 Cu–O and 4 Cu–Cu. It had 1 of its 1 ligand already.", "r²SCAN+rVV10": 3.52, "RPBE": 2.15, "rev-vdW-DF2": 2.94, "HSE06": 2.78}, {"member": "Cl", "note": "Bonds cut: 1 Cu–O and 6 Cu–Cu. It had 1 of its 1 ligand already.", "r²SCAN+rVV10": 3.24, "RPBE": 1.71, "rev-vdW-DF2": 2.73, "HSE06": 2.32}, {"member": "Br", "note": "Bonds cut: 5 Cu–Cu and 1 Cu–O. It had 1 of its 1 ligand already.", "r²SCAN+rVV10": 3.13, "RPBE": 1.46, "rev-vdW-DF2": 2.61, "HSE06": 2.11}], "agreement": {"margin": 0.03, "all methods": {"on_each_member's_sign": {"agree": 3, "disagree": 0}, "on_each_pair's_order": {"agree": 3, "disagree": 0}}, "RPBE against r²SCAN+rVV10": {"on_each_member's_sign": {"agree": 3, "disagree": 0}, "on_each_pair's_order": {"agree": 3, "disagree": 0}, "mean_difference": -1.52, "mean_absolute_difference_as_percent_of_the_mean_size": 46.2, "mean_absolute_difference_in_changes_between_members_as_percent_of_their_mean_size": 76.9}, "rev-vdW-DF2 against r²SCAN+rVV10": {"on_each_member's_sign": {"agree": 3, "disagree": 0}, "on_each_pair's_order": {"agree": 3, "disagree": 0}, "mean_difference": -0.537, "mean_absolute_difference_as_percent_of_the_mean_size": 16.3, "mean_absolute_difference_in_changes_between_members_as_percent_of_their_mean_size": 17.9}, "HSE06 against r²SCAN+rVV10": {"on_each_member's_sign": {"agree": 3, "disagree": 0}, "on_each_pair's_order": {"agree": 3, "disagree": 0}, "mean_difference": -0.893, "mean_absolute_difference_as_percent_of_the_mean_size": 27.1, "mean_absolute_difference_in_changes_between_members_as_percent_of_their_mean_size": 71.8}}}, {"quantity": "the energy to take off H₂O(g), in eV", "methods_and_checks": ["r²SCAN+rVV10. Each value is one local removal from the lowest structure that a search found, with ligands from within 5 Å. What stays behind was only relaxed, so a value is an upper bound, and can jump by several eV between members with the atom that was within reach and how well its hole heals. All the methods share those structures, so their agreement doesn't make such a jump a trend in etching. None has been checked against a measurement. RPBE, rev-vdW-DF2 and HSE06 are single points on the r²SCAN+rVV10 structures and lattice, and of those only rev-vdW-DF2 has dispersion. The cell keeps the untreated lattice, so a modified layer can be strained. Energies have no zero-point, thermal or spin–orbit terms, and none is a barrier."], "members": [{"member": "F", "note": "Bonds cut: 3 Cu–O and 1 F–H. It had 1 of its 2 ligands, and took 1 from other atoms.", "r²SCAN+rVV10": 1.36, "RPBE": 1.22, "rev-vdW-DF2": 1.52, "HSE06": 1.89}, {"member": "Cl", "note": "Bonds cut: none. It had 2 of its 2 ligands already.", "r²SCAN+rVV10": 0.81, "RPBE": 0.42, "rev-vdW-DF2": 0.79, "HSE06": 0.58}, {"member": "Br", "note": "Bonds cut: none. It had 2 of its 2 ligands already.", "r²SCAN+rVV10": 0.67, "RPBE": 0.25, "rev-vdW-DF2": 0.64, "HSE06": 0.46}], "agreement": {"margin": 0.03, "all methods": {"on_each_member's_sign": {"agree": 3, "disagree": 0}, "on_each_pair's_order": {"agree": 3, "disagree": 0}}, "RPBE against r²SCAN+rVV10": {"on_each_member's_sign": {"agree": 3, "disagree": 0}, "on_each_pair's_order": {"agree": 3, "disagree": 0}, "mean_difference": -0.317, "mean_absolute_difference_as_percent_of_the_mean_size": 33.5, "mean_absolute_difference_in_changes_between_members_as_percent_of_their_mean_size": 40.6}, "rev-vdW-DF2 against r²SCAN+rVV10": {"on_each_member's_sign": {"agree": 3, "disagree": 0}, "on_each_pair's_order": {"agree": 3, "disagree": 0}, "mean_difference": 0.0367, "mean_absolute_difference_as_percent_of_the_mean_size": 7.4, "mean_absolute_difference_in_changes_between_members_as_percent_of_their_mean_size": 27.5}, "HSE06 against r²SCAN+rVV10": {"on_each_member's_sign": {"agree": 3, "disagree": 0}, "on_each_pair's_order": {"agree": 3, "disagree": 0}, "mean_difference": 0.03, "mean_absolute_difference_as_percent_of_the_mean_size": 34.2, "mean_absolute_difference_in_changes_between_members_as_percent_of_their_mean_size": 110.1}}}]}